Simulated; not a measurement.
{"formula": "ZrMn4Ge6", "space_group": "Fmm2", "property": "plasma frequency and Fermi velocity", "method": {"name": "r²SCAN", "program": "The DFT code and BoltzTraP2 26.3.1", "known_error": "In our tests on 28 metals, its plasma frequencies missed the measured ones by 13% in the median and were mostly too high, most of all in the magnets Fe and FeSn, at 1.7 and 2.6 times the measured."}, "notes": ["BoltzTraP2 interpolated the bands from 704 irreducible k-points. The sums over the Fermi surface are at 300 K, without spin–orbit coupling. The plasma frequency is Drude's, unscreened. All electrons are taken to have one mean free path λ, which isn't calculated. Correlations that make electrons heavier are left out.", "These are the figures of the magnetic order that is given, and can change much with that order.", "The remaining notes are on the crystal's structure and ground state.", "r²SCAN can give a metal moments that are too large, or that the real one lacks, and can choose the wrong order."], "structure": {"cell": {"a": 8.876, "b": 8.989, "c": 8.814}, "sites": [["Zr", "4a", 0, 0, 0], ["Mn", "8c", 0, 0.1696, 0.4593], ["Mn", "8d", 0.167, 0, 0.6087], ["Ge", "8b", 0.25, 0.25, 0.0225], ["Ge", "8c", 0, 0.1921, 0.7337], ["Ge", "8d", 0.1728, 0, 0.3177]], "relaxed_in": "r²SCAN", "starting_structure": "a guess, made by putting other elements into a known structure and scaling its cell"}, "values": {"plasma_frequency_eV": 1.44, "rms_fermi_velocity_1e5_m_per_s": 1.5, "resistivity_times_mean_free_path_1e-16_ohm_m2": 40.0, "lowest_plasma_frequency_eV": 1.27, "highest_plasma_frequency_eV": 1.68, "resistivity_times_mean_free_path_along_best_axis_1e-16_ohm_m2": 33.6, "resistivity_times_mean_free_path_along_worst_axis_1e-16_ohm_m2": 44.6}, "ground_state": {"method": "r²SCAN", "program": "dft", "energy_above_hull_meV_per_atom": 248, "magnetic_order": "antiferromagnetic"}, "notes_on_the_results": {"notes": ["The plasma frequency is 1.68 eV along a, 1.32 along c and 1.27 along b, with a root mean square of 1.44. On their own k-mesh, these sums have 0.56 states per eV and atom at the Fermi level.", "The resistivity times λ is 33.6 × 10⁻¹⁶ Ω m² along a, 44.0 along b and 44.6 along c, with a harmonic mean of 40.0.", "The remaining notes are on the crystal's structure and ground state.", "The crystal's relaxation began in space group I-42m with 11 atoms in the primitive cell, and didn't keep that symmetry."]}, "run_times": {"this_property": ["r²SCAN single point with band energies, 8 runs (22 atoms, 256 k-points, spin-polarised): from 73 s (bands at 50 k-points) to 4.8 min (bands at 320 k-points) on 16 vCPUs (AMD EPYC), summing to 27 min.", "BoltzTraP2, band interpolation and Boltzmann transport, 4 runs (22 atoms, 14 bands): from 3 s (288 irreducible k-points) to 6 s (704 irreducible k-points) on 4 vCPUs (AMD EPYC), summing to 17 s.", "Together these used 7.3 vCPU-hours."]}}